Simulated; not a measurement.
{"property": "how strain changes a point defect's energies", "host": "germanium", "formula": "Ge", "defect": "Ag on a site of Ge", "symbol": "Ag_Ge", "method": "Plane-wave PAW DFT, in a supercell of 256 sites with one k-point away from Γ, Gaussian smearing of 0.01 eV and no symmetry, at 0 K and without vibrations, dispersion or spin–orbit coupling. Each charge starts from its own lowest site, structure and spin, which a search of many sites, rebonded shapes and random moves had found in r²SCAN and HSE06, without strain. Other low shapes or spins were tried again here, and any that came lower was taken. HSE06 relaxed the atoms to 0.005 eV/Å without strain, and to 0.01 at each strain of the series. DD-r²SCAN and r²SCAN each moved the atoms again, without strain. Each method has its own lattice and elastic constants, and its cutoff's middle is 390 eV in HSE06, 450 eV in DD-r²SCAN and 450 eV in r²SCAN. DD-r²SCAN is a dielectric-dependent global hybrid on r²SCAN, whose 5.8% of exact exchange is the inverse of r²SCAN's optical permittivity. Each relaxed cell was searched for lower electronic states, with an open shell's net spin held. A strained one starts from the unstrained structure and magnetic order, so another form may come lower under strain. Dipoles come from the stress less the perfect supercell's, averaged over the defect's own symmetry. Charged formation energies have Kumagai and Oba's correction, with r²SCAN's static permittivity and its slope in the strain. Their dipoles take the band edge's own slope, in place of the program's estimated offset.", "known_error": "Against measurements, and as a share of their mean size, HSE06 missed the volumes of 12 dopants in Si, Ge, GaAs and diamond by 20% on average, the pressure shifts of 16 levels in Si, Ge, GaAs and InP by 19%, and the traceless dipoles of 6 defects in Si and diamond by 26%, with every clear sign right. Most of those levels' shifts are largely the band's own. No other host was checked, and so no oxide or nitride.", "definitions": "Strain and stress are positive in tension. The conventional cell's a lies along x and its b in the plane of x and y, and tensors are listed as xx, yy, zz, yz, xz and xy. The elastic dipole is minus the formation energy's slope in the strain, with the atoms' chemical potentials fixed. The relaxation volume is that energy's slope in the pressure, where 1 Å³ is 6.24 meV/GPa. It's the crystal's change of volume at a fixed number of sites. An atom's listed neighbours are only its nearest, and may leave out bonds that are over about a tenth longer. A charged defect's values depend on where its electrons go, and have the Fermi level tied to the valence band's top unless they name the conduction band. Where a strain splits either edge, dipoles and slopes take its mean, while the series takes the highest valence state and the lowest conduction one. Germanium's gap and conduction edge are taken at L, as in the real crystal, though a method can put Γ lower. Under biaxial strain the crystal is a film on the named plane with a free face, and under uniaxial stress a bar along the named direction with free sides, both by linear elasticity. Slopes are for the printed orientation under each equivalent plane or direction. The series takes at each sign the one that lowers the energy most, as if the defect could turn. Each charge is oriented and turned by itself, so the difference of two charges' printed slopes needn't be a level's.", "notes": ["In this host relaxation volumes, and the slopes that follow from them, depend on the supercell's size. In r²SCAN a larger supercell changed 9 of 13 tested states' relaxation volumes in this host by 12 to 36%.", "At the charge +1: Another spin lay close in the search, so the spin is uncertain.", "At the charge 0: Another spin lay close in the search, so the spin is uncertain.", "At the charge -1: Another spin lay close in the search, so the spin is uncertain.", "By the search it can also take the charge -3 and -2, at which it wasn't strained."], "host_crystal": {"space_group": "Fd-3m", "a_b_c_Å": {"HSE06": [5.686, 5.686, 5.686], "DD-r²SCAN": [5.667, 5.667, 5.667], "r²SCAN": [5.676, 5.676, 5.676]}, "volume_per_atom_Å3": {"HSE06": 22.98, "DD-r²SCAN": 22.75, "r²SCAN": 22.86}, "bulk_modulus_GPa": {"HSE06": 72, "DD-r²SCAN": 74, "r²SCAN": 72}, "elastic_constants_in_HSE06_GPa": {"C11": 128, "C12": 44, "C44": 68}, "band_gap_eV": {"HSE06": 0.74, "DD-r²SCAN": 0.67, "r²SCAN": 0.43}, "gap_under_pressure_meV_per_GPa": {"HSE06": 50.6, "DD-r²SCAN": 48.3, "r²SCAN": 46.5}, "dipole_to_add_per_unit_charge_for_the_conduction_band_in_HSE06_eV": [3.7, 3.7, 3.7, 0.0, 0.0, 0.0]}, "states": [{"charge": 1, "net_spin_μB": 0, "structure_in_HSE06": {"point_group_within_0.04_Å": "-42m", "in_words": "One Ag has 4 Ge at 2.52 Å, and lies on a site of Ge, which in the perfect crystal has 4 neighbours at a mean 2.46 Å.", "nearest_atoms_Å": ["Ag 0.00 0.00 0.00", "Ge 1.58 -1.39 -1.39", "Ge -1.58 1.39 -1.39", "Ge -1.58 -1.39 1.39", "Ge 1.58 1.39 1.39"]}, "Bader_charges_and_volumes_in_HSE06": "Ag -0.26 e and 25.1 Å³", "elastic_dipole_eV": {"HSE06": [10.8, -1.6, -1.6, 0.0, 0.0, 0.0], "DD-r²SCAN": [10.4, -1.5, -1.5, 0.0, 0.0, 0.0], "r²SCAN": [10.1, -1.3, -1.3, 0.0, 0.0, 0.0]}, "relaxation_volume_Å3": {"HSE06": 5.6, "DD-r²SCAN": 5.4, "r²SCAN": 5.5}, "relaxation_volume_with_the_Fermi_level_at_the_conduction_band_Å3": {"HSE06": 13.7, "DD-r²SCAN": 13.1, "r²SCAN": 13.0}, "slopes_of_the_formation_energy": {"meV_per_%_of_biaxial_strain": {"(0 0 1), (0 1 0)": {"HSE06": -103, "DD-r²SCAN": -100, "r²SCAN": -97}, "(1 0 0)": {"HSE06": 108, "DD-r²SCAN": 103, "r²SCAN": 97}}, "meV_per_%_of_strain_under_uniaxial_stress": {"[1 1 0], [1 -1 0], [1 0 -1], [1 0 1]": {"HSE06": -50, "DD-r²SCAN": -49, "r²SCAN": -47}, "[0 1 1], [0 1 -1]": {"HSE06": 53, "DD-r²SCAN": 51, "r²SCAN": 47}}}}, {"charge": 0, "net_spin_μB": 3, "structure_in_HSE06": {"point_group_within_0.04_Å": "-43m", "in_words": "One Ag has 4 Ge at 2.52 Å, and lies on a site of Ge, which in the perfect crystal has 4 neighbours at a mean 2.46 Å. The largest moments, in μB, are 0.39 on Ag, 0.25 on Ge, 0.25 on Ge and 0.25 on Ge.", "nearest_atoms_Å": ["Ag 0.00 0.00 0.00", "Ge 1.46 -1.46 -1.46", "Ge -1.46 1.46 -1.46", "Ge -1.46 -1.46 1.46", "Ge 1.46 1.46 1.46"]}, "Bader_charges_and_volumes_in_HSE06": "Ag -0.25 e and 25.1 Å³", "elastic_dipole_eV": {"HSE06": [3.0, 3.0, 3.0, 0.0, 0.0, 0.0], "DD-r²SCAN": [2.8, 2.8, 2.8, 0.0, 0.0, 0.0], "r²SCAN": [2.7, 2.7, 2.7, 0.0, 0.0, 0.0]}, "relaxation_volume_Å3": {"HSE06": 6.7, "DD-r²SCAN": 6.1, "r²SCAN": 6.0}, "slopes_of_the_formation_energy": {"meV_per_%_of_biaxial_strain": {"(0 0 1), (0 1 0), (1 0 0)": {"HSE06": -39, "DD-r²SCAN": -37, "r²SCAN": -35}}, "meV_per_%_of_strain_under_uniaxial_stress": {"[1 1 0], [1 -1 0], [1 0 -1], [0 1 1], [1 0 1], [0 1 -1]": {"HSE06": -19, "DD-r²SCAN": -18, "r²SCAN": -17}}}}, {"charge": -1, "net_spin_μB": 0, "structure_in_HSE06": {"point_group_within_0.04_Å": "-42m", "in_words": "One Ag has 4 Ge at 2.48 Å, and lies on a site of Ge, which in the perfect crystal has 4 neighbours at a mean 2.46 Å.", "nearest_atoms_Å": ["Ag 0.00 0.00 0.00", "Ge 1.49 -1.50 -1.29", "Ge -1.50 1.50 -1.29", "Ge -1.50 -1.49 1.29", "Ge 1.49 1.50 1.29"]}, "Bader_charges_and_volumes_in_HSE06": "Ag -0.29 e and 24.4 Å³", "elastic_dipole_eV": {"HSE06": [6.4, 6.4, -5.1, 0.0, 0.0, 0.0], "DD-r²SCAN": [6.3, 6.3, -5.1, 0.0, 0.0, 0.0], "r²SCAN": [6.1, 6.1, -4.9, 0.0, 0.0, 0.0]}, "relaxation_volume_Å3": {"HSE06": 5.6, "DD-r²SCAN": 5.4, "r²SCAN": 5.5}, "relaxation_volume_with_the_Fermi_level_at_the_conduction_band_Å3": {"HSE06": -2.5, "DD-r²SCAN": -2.3, "r²SCAN": -2.0}, "slopes_of_the_formation_energy": {"meV_per_%_of_biaxial_strain": {"(0 0 1)": {"HSE06": -163, "DD-r²SCAN": -161, "r²SCAN": -157}, "(0 1 0), (1 0 0)": {"HSE06": 32, "DD-r²SCAN": 32, "r²SCAN": 31}}, "meV_per_%_of_strain_under_uniaxial_stress": {"[1 1 0], [1 -1 0]": {"HSE06": -80, "DD-r²SCAN": -79, "r²SCAN": -77}, "[1 0 -1], [0 1 1], [1 0 1], [0 1 -1]": {"HSE06": 16, "DD-r²SCAN": 16, "r²SCAN": 15}}}}], "levels": [{"transition": "(+1/0)", "notes": ["In HSE06, DD-r²SCAN and r²SCAN it lies outside the gap."], "above_the_valence_band_eV": {"HSE06": -0.02, "DD-r²SCAN": -0.03, "r²SCAN": -0.07}, "growth_of_its_distance_from_the_valence_band_meV_per_GPa": {"HSE06": 7, "DD-r²SCAN": 4, "r²SCAN": 3}, "growth_of_its_distance_from_the_conduction_band_meV_per_GPa": {"HSE06": 44, "DD-r²SCAN": 44, "r²SCAN": 43}}, {"transition": "(0/-1)", "above_the_valence_band_eV": {"HSE06": 0.32, "DD-r²SCAN": 0.29, "r²SCAN": 0.18}, "growth_of_its_distance_from_the_valence_band_meV_per_GPa": {"HSE06": -6, "DD-r²SCAN": -4, "r²SCAN": -4}, "growth_of_its_distance_from_the_conduction_band_meV_per_GPa": {"HSE06": 57, "DD-r²SCAN": 53, "r²SCAN": 50}}], "agreement_of_the_methods": "Each of the defect's volumes and slopes has 3 methods. Of the 19 that aren't close to zero, they agree on every sign, and their range is a median 6% of the largest size. They agree on the order of the charges' volumes.", "series_in_HSE06": {"hydrostatic_pressure": {"volume_change_%": [-1.5, 0.0, 1.5], "pressure_GPa": [1.13, 0.0, -1.04], "band_gap_eV": [0.796, 0.74, 0.686], "charge_+1": {"change_in_formation_energy_meV": [37, 0, -38], "the_same_at_the_conduction_band_meV": [92, 0, -92], "mean_distance_from_Ag_to_its_4_nearest_Ge_Å": [2.51, 2.523, 2.536]}, "charge_0": {"change_in_formation_energy_meV": [45, 0, -45], "mean_distance_from_Ag_to_its_4_nearest_Ge_Å": [2.511, 2.523, 2.536]}, "charge_-1": {"change_in_formation_energy_meV": [37, 0, -39], "mean_distance_from_Ag_to_its_4_nearest_Ge_Å": [2.464, 2.476, 2.489]}, "(+1/0)_above_the_valence_band_eV": [-0.015, -0.023, -0.031], "notes": ["At -1.5%, 0 and +1.5%, (+1/0) lies in the valence band, so the charge +1 isn't stable in the gap there, though the supercell holds it."], "(0/-1)_above_the_valence_band_eV": [0.308, 0.316, 0.323]}, "biaxial_strain_on_(0 0 1)_unless_another_is_named": {"strain_%": [-2.0, -1.0, 0.0, 1.0, 2.0], "stress_GPa": [-3.05, -1.47, 0.0, 1.36, 2.62], "volume_change_per_unit_strain": 1.3, "band_gap_eV": [0.715, 0.735, 0.74, 0.598, 0.45], "rise_of_the_valence_top_beyond_its_mean_slope_meV": [101, 48, 0, 91, 179], "what_spin–orbit_coupling_would_add_to_that_rise_meV": [1, 0, 0, -35, -54], "charge_+1": {"plane": ["(1 0 0)", "(1 0 0)", null, "(0 0 1)", "(0 0 1)"], "change_in_formation_energy_meV": [-184, -77, 0, -18, -52], "the_same_at_the_conduction_band_meV": [-209, -83, 0, -160, -342], "mean_distance_from_Ag_to_its_4_nearest_Ge_Å": [2.499, 2.511, 2.523, 2.534, 2.545]}, "charge_0": {"change_in_formation_energy_meV": [51, 32, 0, -46, -105], "mean_distance_from_Ag_to_its_4_nearest_Ge_Å": [2.5, 2.511, 2.523, 2.535, 2.547]}, "charge_-1": {"plane": ["(0 1 0)", "(0 1 0)", null, "(0 0 1)", "(0 0 1)"], "change_in_formation_energy_meV": [-202, -90, 0, -252, -498], "mean_distance_from_Ag_to_its_4_nearest_Ge_Å": [2.456, 2.466, 2.476, 2.486, 2.496]}, "(+1/0)_above_the_valence_band_eV": [0.212, 0.086, -0.023, -0.051, -0.076], "notes": ["At 0, +1% and +2%, (+1/0) lies in the valence band, so the charge +1 isn't stable in the gap there, though the supercell holds it.", "At -2% and +2%, the two levels of the charge 0 are in reverse order, so it isn't stable at any Fermi level there.", "At +2%, (0/-1) lies in the valence band, so the charge 0 isn't stable in the gap there, though the supercell holds it."], "(0/-1)_above_the_valence_band_eV": [0.063, 0.194, 0.316, 0.11, -0.077]}, "uniaxial_stress_along_[1 1 0]_unless_another_is_named": {"strain_%": [-1.0, 0.0, 1.0], "stress_GPa": [-1.42, 0.0, 1.35], "volume_change_per_unit_strain": 0.64, "band_gap_eV": [0.639, 0.74, 0.616], "rise_of_the_valence_top_beyond_its_mean_slope_meV": [68, 0, 44], "what_spin–orbit_coupling_would_add_to_that_rise_meV": [-27, 0, -12], "charge_+1": {"direction": ["[0 1 1]", null, "[1 1 0]"], "change_in_formation_energy_meV": [8, 0, -30], "the_same_at_the_conduction_band_meV": [-94, 0, -154], "mean_distance_from_Ag_to_its_4_nearest_Ge_Å": [2.517, 2.523, 2.53]}, "charge_0": {"change_in_formation_energy_meV": [16, 0, -22], "mean_distance_from_Ag_to_its_4_nearest_Ge_Å": [2.517, 2.523, 2.529]}, "charge_-1": {"direction": ["[1 0 -1]", null, "[1 1 0]"], "change_in_formation_energy_meV": [-107, 0, -123], "mean_distance_from_Ag_to_its_4_nearest_Ge_Å": [2.471, 2.476, 2.481]}, "(+1/0)_above_the_valence_band_eV": [-0.015, -0.023, -0.015], "notes": ["At -1%, 0 and +1%, (+1/0) lies in the valence band, so the charge +1 isn't stable in the gap there, though the supercell holds it."], "(0/-1)_above_the_valence_band_eV": [0.193, 0.316, 0.215]}}, "run_times": ["r²SCAN relaxation and search for lower states of the perfect supercell, in the DFT code (256 atoms): 252 s on 32 vCPUs (AMD EPYC).", "r²SCAN relaxation, in the DFT code, 2 runs (256 atoms): 465 to 739 s each on 16 vCPUs (AMD EPYC 9755).", "r²SCAN relaxation, in the DFT code, 4 runs (256 atoms): 388 to 1,694 s each on 32 vCPUs (AMD EPYC, AMD EPYC 9755).", "HSE06 relaxation and search for lower states of the perfect supercell, in the DFT code (256 atoms): 84 s on one H200.", "HSE06 relaxation, in the DFT code, 6 runs (256 atoms): 40 to 190 s each on one H100.", "HSE06 relaxation and search for lower states, in the DFT code, 3 runs (256 atoms): 125 to 143 s each on one H100.", "HSE06 relaxations and searches for lower states under strain of the perfect supercell, in the DFT code, 7 runs (256 atoms): 146 to 286 s each on one H200.", "HSE06 relaxations and searches for lower states under strain, in the DFT code, 3 runs (256 atoms): 646 to 982 s each on one H100.", "DD-r²SCAN relaxation and search for lower states of the perfect supercell, in the DFT code (256 atoms): 108 s on one H200.", "DD-r²SCAN relaxation and search for lower states, in the DFT code, 3 runs (256 atoms): 133 to 191 s each on one H100.", "r²SCAN relaxation and search for lower states, in the DFT code, 3 runs (256 atoms): 1,009 to 1,084 s each on 32 vCPUs (AMD EPYC 9755)."]}